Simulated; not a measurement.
{"formula": "Sr3GeO", "space_group": "Imma", "property": "infrared spectrum", "method": {"name": "r²SCAN+rVV10, from the harmonic vibrations at Γ and the Born charges, with the response to a field in r²SCAN", "program": "dft", "known_error": "In our tests of r²SCAN on 200 measured infrared and Raman lines of 41 crystals, half of the frequencies were within 1.6% and nine in ten within 7%, soft ones worst, but no intensity was compared with a measurement."}, "notes": ["By symmetry, the optical modes are 3Ag + 2B1g + 3B2g + 4B3g, seen in Raman spectra alone; 5B1u + 4B2u + 4B3u, seen in infrared spectra alone; and 2Au, seen in neither.", "Only a few kinds of bond are examined in naming a mode's motion, so it may also stretch others.", "The lines are at their harmonic, transverse frequencies. Stability away from Γ wasn't calculated. Intensities are areas, averaged over directions and for a mole of the formula as it's written. A relative one has the largest as 100, and is null where symmetry forbids the line. Brackets give the direction of the field that is absorbed. Only the main shares of the kinetic energy are given.", "The remaining notes are on the crystal's structure and ground state.", "A measured crystal that otherwise matches it is reported with a distortion to a lower symmetry, which the calculated one lacks."], "caution": "Some of these results are doubtful; see the notes after them.", "structure": {"cell": {"a": 7.086, "b": 10.046, "c": 7.129}, "sites": [["Sr", "4e", 0, 0.25, 0.061], ["Sr", "8g", 0.25, 0.5316, 0.25], ["Ge", "4e", 0, 0.25, 0.5044], ["O", "4a", 0, 0, 0]], "relaxed_in": "r²SCAN+rVV10", "starting_structure": "a guess, made by putting other elements into another crystal's structure, and relaxing or resizing it with learned potentials"}, "values": {"infrared_active_lines": 13, "strongest_line_cm-1": 281, "its_intensity_km_per_mol": 649, "total_intensity_km_per_mol": 2925, "highest_polar_longitudinal_frequency_cm-1": 360, "lines": [{"frequency_cm-1": 12, "symmetry": "B1g", "relative_intensity": null, "raman_active": true, "kinetic_energy": "Sr 100%"}, {"frequency_cm-1": 25, "symmetry": "B2g", "relative_intensity": null, "raman_active": true, "kinetic_energy": "Sr 99%"}, {"frequency_cm-1": 60, "symmetry": "Ag", "relative_intensity": null, "raman_active": true, "kinetic_energy": "Sr 98%"}, {"frequency_cm-1": 69, "symmetry": "B3u (∥ a)", "relative_intensity": 7, "raman_active": false, "kinetic_energy": "Sr 88%"}, {"frequency_cm-1": 85, "symmetry": "Au", "relative_intensity": null, "raman_active": false, "kinetic_energy": "Sr 100%"}, {"frequency_cm-1": 94, "symmetry": "B1u (∥ c)", "relative_intensity": 10, "raman_active": false, "kinetic_energy": "Sr 88%"}, {"frequency_cm-1": 96, "symmetry": "B3u (∥ a)", "relative_intensity": 47, "raman_active": false, "kinetic_energy": "Ge 67%, Sr 33%"}, {"frequency_cm-1": 101, "symmetry": "B2u (∥ b)", "relative_intensity": 44, "raman_active": false, "kinetic_energy": "Ge 79%, Sr 21%"}, {"frequency_cm-1": 108, "symmetry": "B2g", "relative_intensity": null, "raman_active": true, "kinetic_energy": "Ge 99%"}, {"frequency_cm-1": 109, "symmetry": "B3g", "relative_intensity": null, "raman_active": true, "kinetic_energy": "Ge 99%"}, {"frequency_cm-1": 116, "symmetry": "B3g", "relative_intensity": null, "raman_active": true, "kinetic_energy": "Sr 99%"}, {"frequency_cm-1": 117, "symmetry": "B1g", "relative_intensity": null, "raman_active": true, "kinetic_energy": "Sr 100%"}, {"frequency_cm-1": 123, "symmetry": "Ag", "relative_intensity": null, "raman_active": true, "kinetic_energy": "Ge 88%"}, {"frequency_cm-1": 125, "symmetry": "B1u (∥ c)", "relative_intensity": 37, "raman_active": false, "kinetic_energy": "Ge 67%, Sr 33%"}, {"frequency_cm-1": 142, "symmetry": "B3g", "relative_intensity": null, "raman_active": true, "kinetic_energy": "Sr 100%"}, {"frequency_cm-1": 142, "symmetry": "B2g", "relative_intensity": null, "raman_active": true, "kinetic_energy": "Sr 100%"}, {"frequency_cm-1": 155, "symmetry": "Ag", "relative_intensity": null, "raman_active": true, "kinetic_energy": "Sr 91%"}, {"frequency_cm-1": 165, "symmetry": "B3u (∥ a)", "relative_intensity": 1, "raman_active": false, "kinetic_energy": "Sr 98%"}, {"frequency_cm-1": 168, "symmetry": "B2u (∥ b)", "relative_intensity": 1, "raman_active": false, "kinetic_energy": "Sr 99%"}, {"frequency_cm-1": 175, "symmetry": "B1u (∥ c)", "relative_intensity": 5, "raman_active": false, "kinetic_energy": "Sr 98%"}, {"frequency_cm-1": 229, "symmetry": "B3g", "relative_intensity": null, "raman_active": true, "kinetic_energy": "Sr 100%"}, {"frequency_cm-1": 269, "symmetry": "B2u (∥ b)", "relative_intensity": 92, "raman_active": false, "kinetic_energy": "O 95%", "motion": "stretches Sr–O"}, {"frequency_cm-1": 281, "symmetry": "B3u (∥ a)", "relative_intensity": 100, "raman_active": false, "kinetic_energy": "O 94%", "motion": "stretches Sr–O"}, {"frequency_cm-1": 281, "symmetry": "B1u (∥ c)", "relative_intensity": 95, "raman_active": false, "kinetic_energy": "O 94%", "motion": "stretches Sr–O"}, {"frequency_cm-1": 341, "symmetry": "B1u (∥ c)", "relative_intensity": 4, "raman_active": false, "kinetic_energy": "O 100%", "motion": "stretches Sr–O"}, {"frequency_cm-1": 352, "symmetry": "Au", "relative_intensity": null, "raman_active": false, "kinetic_energy": "O 100%", "motion": "stretches Sr–O"}, {"frequency_cm-1": 357, "symmetry": "B2u (∥ b)", "relative_intensity": 6, "raman_active": false, "kinetic_energy": "O 100%", "motion": "stretches Sr–O"}]}, "ground_state": {"method": "r²SCAN+rVV10", "program": "dft", "energy_above_hull_meV_per_atom": 0, "magnetic_order": "none"}, "notes_on_the_results": {"notes": ["The second strongest line, at 281 cm⁻¹, is 95% as strong as the strongest, so a small error could make them change places.", "The Born charges, as means over directions and each element's atoms, are 2.31 for Sr, −3.81 for Ge and −3.13 for O. A line's dipole needn't follow from the mean Born charges, since their principal values run from 1.86 to 2.69 for Sr.", "The lowest vibration at Γ, at 12 cm⁻¹, is too near zero to tell whether the crystal would distort.", "The remaining notes are on the crystal's structure and ground state.", "In r²SCAN+rVV10, a gap as narrow as this crystal's is often half the real one, or less."]}, "run_times": {"this_property": ["r²SCAN+rVV10 finite-difference Γ-point phonons with their ground state (10 atoms, 144 k-points): 1.7 min on 16 vCPUs (AMD EPYC).", "r²SCAN DFPT permittivity and Born charges with their ground state (10 atoms, 144 k-points, 8×8×8 k-mesh for the density and further k-points of its own for the field's response): 2.0 min on 16 vCPUs (AMD EPYC).", "Together these used 60 vCPU-minutes."]}}